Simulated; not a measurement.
{"capacitor": "A film of wurtzite AlN (0001), 8 cation planes thick, at the polar bulk's lattice, between Re(0001) electrodes", "model": "It's a periodic stack at 0 K, which starts as one domain with abrupt, coherent interfaces, though the search may move their outermost anions. One slab of the electrode joins the film's top to the next image's bottom, which shorts the capacitor. The cell's area is 25.0 Å², each plane has 3 of the film's cations, and the electrodes are strained onto it. Unless a change is named, the film starts stoichiometric, in whole bilayers. Polarisation is counted from the flat, layered form's, so it points to the metal-polar face.", "method": "Plane-wave PAW DFT in VASP 6.6.1 at 520 eV, with 6 irreducible k-points, Gaussian smearing of 0.15 eV and no spin. For each face the learned potential PET-MAD proposed structures, from a basin-hopping search of the registry and the outermost atoms' places, at one orientation of the electrode. Where it found several low ones, they were ranked by three DFT steps each, in a film of 6 cation planes whose middle was held as in the bulk. The whole stack's atoms and its third cell vector were then relaxed in r²SCAN+rVV10, with PET-MAD proposing the steps. Every other method is a single point on that structure. A barrier is the distance from the Fermi level to the film's band edge, extrapolated to its outermost cations along the straight line of the electrostatic potential at its middle's atoms, whose slope is the field. In a polar (001) fluorite that line is fitted with a tail from each face, which falls to 31% a plane, so its field is the one that the middle would have without the faces' distortions. r²SCAN+rVV10's edges are those of a crystal that repeats the film's middle, on a Γ-centred mesh and without spin–orbit coupling. Each other method's edges are those, moved by its difference from r²SCAN+rVV10 in the bulk. r²SCAN+rVV10, PBEsol, LDA and RPBE, whose gaps are too small, are each self-consistent in the whole stack, as is TASK, whose gap is wider. The values with HSE06's edges keep r²SCAN+rVV10's potential and Fermi level in the stack. Here HSE06 is also self-consistent in the whole stack, electrode included, on a coarser mesh of 2 irreducible k-points. Its difference from r²SCAN+rVV10 on that mesh is added to r²SCAN+rVV10's values on the usual one. A hybrid isn't reliable in metals, so neither HSE06 value is a reference for the other. As a second code, Quantum ESPRESSO 7.5 repeats PBEsol on the same structure and k-points, with PseudoDojo's norm-conserving pseudopotentials at 84 Ry.", "known_errors": "These ideal interfaces miss our marks against measured ones, which are rough, oxidised and full of defects. Our 52 barriers with HSE06's edges are a mean of 0.6 eV (28%) off, counting three that we couldn't calculate as wholly wrong, and their changes between electrodes 0.47 eV (94%), with 71% of signs right. In GaN the Fermi level always came out too near the valence band, by up to 1.2 eV. In our own tests, HSE06 in the whole stack differed from its edges alone by a mean of 0.15 eV, and by up to 0.7 (25%). An electrode twice as thick moved two stacks' barriers by up to 0.07 eV (3%), and Quantum ESPRESSO matched VASP's PBEsol barriers to a mean of 0.01 eV (under 1%). Faces of nearly the same energy can have very different barriers, and the search can miss a lower one. Between HfO₂, Hf₀.₅Zr₀.₅O₂ and ZrO₂ on one electrode, beyond the usual shift between those films, 30% of the barriers differed by over 0.25 eV (14% of their mean), and the worst by 2.5 eV, which can reverse the change on switching. So such a difference may come from the face that was found, and not from the film or electrode.", "numerical_checks": "The relaxation took 15 DFT points, and left a largest force of 0.024 eV/Å. A single point with spin ended with no moment over 0.05 µB. A finer k-mesh moves PBEsol's barriers by up to 0.021 eV (0.5% of its gap), and the voltage across the film from 0.265 to 0.293 V (by 10%).", "the_film's_bulk": {"lattice": "stress-free", "atoms_in_its_cell": 4, "that_cell's_r²SCAN+rVV10_edges_A": [3.101, 3.101, 4.968], "angles_deg": [90.0, 90.0, 120.0], "gaps_eV": {"r²SCAN+rVV10": 4.93, "PBEsol": 4.22, "LDA": 4.32, "RPBE": 4.34, "TASK": 6.01, "HSE06": 5.67}, "the_polar_phase's_r²SCAN+rVV10_polarisation_across_the_film_uC_per_cm2": 135.2, "its_PBEsol_optical_permittivity": 4.7}, "the_electrodes": {"crystal": "hcp Re", "face": "Re(0001)", "r²SCAN+rVV10_bulk_a_b_c_A": [2.756, 2.756, 4.456], "principal_strains_to_fit_the_film_percent": [-2.6, -2.6], "atomic_planes": 6, "atoms_in_its_first_plane": {"Re": 4}}, "outcome_polarised_upwards": "It stays polar, with 100% of the bulk's polarisation across its middle.", "barriers_at_the_bottom_and_top_eV": {"HSE06's edges on r²SCAN+rVV10's line-up": {"for_electrons": [2.68, 2.93], "for_holes": [3.0, 2.75]}, "r²SCAN+rVV10": {"for_electrons": [2.59, 2.84], "for_holes": [2.35, 2.1]}, "PBEsol": {"for_electrons": [2.11, 2.38], "for_holes": [2.12, 1.86]}, "LDA": {"for_electrons": [2.21, 2.46], "for_holes": [2.12, 1.87]}, "RPBE": {"for_electrons": [2.19, 2.46], "for_holes": [2.16, 1.89]}, "TASK": {"for_electrons": [3.4, 3.63], "for_holes": [2.62, 2.39]}, "HSE06 in the whole stack": {"for_electrons": [2.92, 3.07], "for_holes": [2.76, 2.61]}, "PBEsol in Quantum ESPRESSO": {"for_electrons": [2.09, 2.37], "for_holes": [2.13, 1.85]}}, "upward_field_in_the_film_MV_per_cm": {"r²SCAN+rVV10": 1.4, "PBEsol": 1.5, "LDA": 1.4, "RPBE": 1.6, "TASK": 1.3, "HSE06 in the whole stack": 0.8, "PBEsol in Quantum ESPRESSO": 1.6}, "barriers_on_the_coarser_mesh_eV": {"r²SCAN+rVV10": {"for_electrons": [2.54, 2.85], "for_holes": [2.4, 2.09]}, "HSE06": {"for_electrons": [2.87, 3.08], "for_holes": [2.81, 2.6]}}, "run_times": ["search for an interface's structure with the learned potential PET-MAD, 2 runs (48 atoms): 190 to 216 s each on 32 vCPUs (Intel Xeon).", "first relaxation of a capacitor with the learned potential PET-MAD, 3 runs (60 to 72 atoms): 14 to 17 s each on 8 vCPUs (AMD EPYC).", "PBEsol single points of a capacitor, and of a crystal that repeats its film's middle, in Quantum ESPRESSO (72 atoms): 1,229 s on 32 vCPUs (AMD EPYC)."]}